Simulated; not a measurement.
{"formula": "Hf3Nb2B6", "space_group": "Cmmm", "property": "orbital make-up of the electronic states", "method": {"name": "r²SCAN, with Löwdin's projections of the states", "program": "our DFT code", "known_error": "In our tests on 61 crystals, our DFT code and VASP agreed within 0.05 eV on a centre and 1 point on a share nine times in ten, but another choice of orbitals often changes a share by 10 to 60% of itself, and typically moves a centre by 0.1 eV, or by 0.3 for an early metal's d and 0.7 for a metal's p."}, "notes": ["Our DFT code projects the states on free atoms' orbitals, made orthogonal by Löwdin's method, and our own script averages over energy, so counts and shares are approximate.", "A shell's centre is the mean energy of the middle 80% of its filled states, over all its element's atoms, and its marks are the means around their 10% and 90% points. Its count includes its share of the bonds, so a formally empty shell has one too.", "Energies are from the Fermi level, and states are counted down to −17 eV. A shell may have gaps between its marks, so its centre is a mean and needn't be a level. Weight in a distant band can pull a mark far out, and the centre too.", "Densities of states are of both spins, and are converged to about 5%, except beside narrow peaks and in dips. Those at the Fermi level are averaged over about 0.1 eV, so beside a steep edge they take in its tail.", "The rest of the states lies in shells that aren't named, such as most elements' outer s, or in no orbital, as between the atoms. Most metals' empty p shells aren't projected on, so their neighbours' counts and shares take in part of that weight.", "These states are calculated without spin–orbit coupling, which would split Hf 5d."], "structure": {"cell": {"a": 3.166, "b": 23.405, "c": 3.417}, "sites": [["Hf", "2a", 0, 0, 0], ["Hf", "4i", 0, 0.3844, 0], ["Nb", "4j", 0, 0.1962, 0.5], ["B", "4i", 0, 0.2713, 0], ["B", "4j", 0, 0.0796, 0.5], ["B", "4j", 0, 0.4609, 0.5]], "relaxed_in": "r²SCAN", "starting_structure": "a guess, made by putting other elements into another crystal's structure, and relaxing or resizing it with learned potentials"}, "values": {"filled_shells": {"Hf 5d": {"electrons_per_atom": 3.0, "centre_eV": -2.85, "lower_mark_eV": -8.0, "upper_mark_eV": -0.6}, "Nb 4d": {"electrons_per_atom": 4.1, "centre_eV": -2.46, "lower_mark_eV": -6.4, "upper_mark_eV": -0.6}, "B 2p": {"electrons_per_atom": 2.5, "centre_eV": -4.0, "lower_mark_eV": -8.4, "upper_mark_eV": -1.6}}, "states_at_the_fermi_level_per_eV_per_atom": 0.28, "mean_states_per_eV_per_atom_in_ranges_from_the_fermi_level": {"−1.5 to 0 eV": 0.44, "−0.3 to 0 eV": 0.29, "0 to 0.3 eV": 0.26, "0 to 1.5 eV": 0.2}, "shares_at_the_fermi_level_percent": {"Nb 4d": 45, "Hf 5d": 38, "B 2p": 13, "the rest": 3}, "states_at_the_fermi_level_per_eV_per_atom_of_its_element": {"Hf 5d": 0.39, "Nb 4d": 0.69, "B 2p": 0.065}}, "ground_state": {"method": "r²SCAN", "program": "our DFT code", "energy_above_hull_meV_per_atom": 5, "magnetic_order": "none"}, "notes_on_the_results": {"notes": ["Within 1.5 eV of the Fermi level the density of states, per eV and atom and averaged over about 0.1 eV, is highest (0.65) at −0.80 eV. Within 1.5 eV of the Fermi level it is lowest (0.12) at +0.75 eV."]}, "run_times": {"this_property": ["Our DFT code, r²SCAN single point with density of states (11 atoms, 1,210 k-points, 8,379-point k-mesh for the density of states): 90 s on 16 vCPUs (Intel Xeon)."]}}